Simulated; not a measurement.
{"material": "I4/mmm NbPd₃(001) on F-43m CdSe(100)", "family": "metals on semiconductors and insulators", "design": {"substrate": "CdSe F-43m", "film": "NbPd3", "fit": 1}, "method": "One abrupt interface between two stoichiometric slabs in vacuum, at 0 K, with the film strained to the substrate. Indices are on the axes of each space group's standard setting. Each crystal was relaxed beforehand in r²SCAN+rVV10 in VASP. The learned potential PET-MAD ranked its faces and endings, and with D3 chose the arrangement, and but for magnetic metals and some other magnets set the film's thinning and inner displacements and each slab's far face, which DFT holds as they are. r²SCAN+rVV10 in our DFT code (PAW, 480 eV, dipole correction) relaxed up to 6 Å on each side of the interface, and the same atoms of each slab alone, for up to three pairs of endings. The values are those of the pair with the highest work of separation less the cost of its two cuts, which is the potential's less what the bare slabs gain in DFT. Band edges are those of the unstrained bulk crystals in HSE06, plus any spin–orbit shift from r²SCAN in VASP, lined up by the atoms' potentials in each slab's middle, and followed to the interface along any field there.", "check_against_measurements": {"summary": "The barriers were compared with published measurements on 249 pairs, whatever face was measured and with a pair's two barriers related by its measured gap, and were 0.45 eV off for electrons and 0.53 for holes (root mean square), with the largest misses on wide gaps. Their differences between two substrates under one metal beat predicting none, though for electrons only narrowly without the gaps of over 5 eV, but those between two metals on one substrate didn't: they were 0.44 eV off against 0.38, though 70% of those measured at 0.2 eV or more had the right sign. The works were compared with those of 62 pairs, mostly from liquid drops on ceramics or glass and then raised by 28% (the median by which the solid metals' calculated surface energies exceed their liquids' measured surface tensions), and were 0.76 J/m² too high on average, most of all on nitrides, SiC and diamond, and their differences were worse than predicting none (1.04 against 0.54 J/m²). The dipole is unchecked. Where two metals' barriers were calculated to differ by 0.65 eV or more, the measured difference was typically a third of that, so a ranking of metals is the calculation's, and may not hold in real contacts. The 25 electron barriers that were calculated at 0.6 eV or less, with 1.5 eV or more for holes, were 0.5 eV too low on average. About a fifth of the library was added after this comparison: most of its magnets, ordered alloys and semimetals, every crystal of over 24 atoms, and those with Pr, Nd or a noble gas. Eleven electron barriers with those metals, seven of them Cr's, were then 0.77 eV off, or 0.43 without Cr on BN, which was 2.2 eV too low. Three more were stopped unfinished.", "properties": {"electron barrier": {"bar": "missed, with an error in a change of substrate of 0.63 eV, against a bar of 0.40 and 1.31 for predicting no change", "least_change_taken_as_resolved": "0.65 eV"}, "hole barrier": {"bar": "missed, with an error in a change of substrate of 0.80 eV, against a bar of 0.40 and 1.71 for predicting no change", "least_change_taken_as_resolved": "0.8 eV"}}, "failed": {"a barrier's change between two metals on one substrate": "an error of 0.44 eV, against a bar of 0.40 and 0.38 for predicting no change", "work of separation": "an error in a change of 1.04 J/m², against a bar of 0.45 and 0.54 for predicting no change"}}, "known_limit": "Against measurements of liquid metals on crystals with a gap, this method's works of separation did worse than predicting no change. They are those of ideal, clean faces, and can be many times the measured ones, above all on diamond, SiC and nitrides. Our DFT code often warns that a k-mesh, which is shifted off Γ, lacks the crystal's symmetry. For 107 bulk crystals with that warning, the HSE06 gaps were within 0.1 eV of VASP's. Its effect on the slabs is untested.", "warnings": ["Nothing tests how far the two crystals would react in time, or whether this interface could be grown. Other faces, endings or oxygen contents can give very different values."], "caution": "Some of these results are doubtful; see the notes after them.", "substrate": {"formula": "CdSe", "space_group": "F-43m", "lattice_lengths_A": [6.111, 6.111, 6.111], "face": "(100)", "cells_in_the_ending": 2, "outer_planes_before_relaxing": "Se, Cd₂ at 1.5 Å", "on_the_relaxed_bare_face": "each element's outermost atom lies at a depth of 0.0 Å for Se and 1.0 Å for Cd", "hse06_gap_eV": 1.39, "r2scan_rvv10_gap_without_spin_orbit_coupling_eV": 1.01, "spin_orbit_coupling_included": true, "bare_ionisation_energy_eV": 6.48, "bare_electron_affinity_eV": 5.09}, "film": {"formula": "NbPd3", "space_group": "I4/mmm", "lattice_lengths_A": [3.896, 3.896, 7.995], "face": "(001)", "cells_in_the_ending": 1, "outer_planes_before_relaxing": "NbPd, Pd₂ at 2.0 Å", "on_the_relaxed_bare_face": "each element's outermost atom lies at a depth of 0.0 Å for Pd and 0.1 Å for Nb", "note": "The lattice lengths are the unstrained crystal's, and the bare levels the strained film's.", "bare_work_function_eV": 4.78}, "fit": "5 cells of NbPd₃(001) on 4 of CdSe(100), with [2-10] along [01-1], in 74.7 Å² and 124 atoms; the film is strained by −0.8% and −0.8% in the plane and +0.9% along its normal", "values": {"electron_barrier_eV": 0.42, "hole_barrier_eV": 0.97, "work_of_separation_J_per_m2": 2.31, "shortest_distance_across_A": 2.57, "interface_dipole_eV": -0.73}, "standard_errors": {}, "definitions": {"electron_barrier_eV": "The substrate's conduction edge less the Fermi level.", "hole_barrier_eV": "The Fermi level less the substrate's valence edge.", "work_of_separation_J_per_m2": "The energy to part the interface into two relaxed slabs, with the film still strained.", "shortest_distance_across_A": "The shortest distance between an atom of the substrate and one of the film.", "interface_dipole_eV": "How far joining raises the film's levels against the substrate's, from where a common vacuum level puts them."}, "search": ["the learned potential PET-MAD, with D3's dispersion, relaxed 32 placings of 4 pairs of endings, and has a work of separation of 2.41 J/m² for this one", "CdSe(100) is made neutral by a partly filled outer plane, and ends, before relaxing and in 2 cells of its face, in Se, Cd₂ at 1.5 Å", "NbPd₃ ends, before relaxing and in one cell of its face, in NbPd, Pd₂ at 2.0 Å"], "other_endings": ["in the same DFT with CdSe ending in Cd, Se₂ at 1.5 Å, which ranks 0.16 J/m² behind: electron barrier −0.45 eV, hole barrier 1.84 eV, dipole +0.79 eV and work of separation 1.86 J/m², with a bare ionisation energy of 5.83 eV for CdSe and Pd–Se nearest across (its joined cell's furthest atom, of Cd, moved 2.31 Å; less sure, for charge in r²SCAN's own bands, a negative barrier, a rearranged joined cell and a rearranged bare slab)", "in the same DFT with NbPd₃ ending in Pd₂, NbPd at 2.0 Å, which ranks 0.49 J/m² behind: electron barrier 0.71 eV, hole barrier 0.68 eV, dipole −1.40 eV and work of separation 1.82 J/m², with a bare work function of 4.40 eV for NbPd₃ and Pd–Se nearest across (its joined cell's furthest atom, of Se, moved 1.04 Å; less sure, for a field in a slab and a rearranged bare slab)"], "bonding": "shortest distance across 2.57 Å (Pd–Se, the film's atom first); contacts within 1.17 times their covalent radii and 0.7 Å of both atoms' shortest: Pd–Se 5.4 per nm² at 2.57 Å, Nb–Se 5.4 per nm² at 2.62–2.64 Å, Pd–Cd 5.4 per nm² at 2.73–2.78 Å, Nb–Cd 5.4 per nm² at 2.95–3.11 Å", "structure": {"cell_A": [[0.0, 8.642, 0.0], [-8.642, 0.0, 0.0], [0.0, 0.0, 50.4]], "symbols": "Se Cd Cd Se Se Cd Cd Se Se Cd Cd Se Se Cd Cd Se Se Cd Cd Se Se Cd Cd Se Se Cd Cd Se Se Cd Cd Se Se Cd Cd Se Se Cd Cd Se Se Cd Cd Se Se Cd Cd Se Se Cd Cd Se Se Cd Cd Se Se Cd Cd Se Se Cd Cd Se Pd Pd Nb Pd Pd Pd Nb Pd Pd Pd Nb Pd Pd Pd Nb Pd Pd Pd Nb Pd Pd Pd Nb Pd Pd Pd Nb Pd Pd Pd Nb Pd Pd Pd Nb Pd Pd Pd Nb Pd Pd Pd Nb Pd Pd Pd Nb Pd Pd Pd Nb Pd Pd Pd Nb Pd Pd Pd Nb Pd", "substrate_atoms": 64, "positions_from_the_learned_potential_A": [[-6.5, 4.31, 7.42], [-2.17, 7.0, 9.3], [-2.16, 1.64, 9.29], [-0.01, 2.16, 10.76], [-0.0, 6.48, 10.75], [-4.3, 4.32, 12.3], [-0.02, 4.33, 12.3], [-6.48, 4.32, 13.82], [-2.16, 4.32, 13.82], [-6.48, 2.16, 15.35], [-2.16, 2.16, 15.35], [-0.0, 2.16, 16.87], [0.0, 6.48, 16.87], [-0.0, 0.0, 18.4], [0.0, 4.32, 18.4], [-6.48, 4.32, 19.93], [-2.16, 4.32, 19.93], [-2.16, 6.48, 21.46], [-2.16, 2.16, 21.46], [0.0, 2.16, 22.98], [0.0, 6.48, 22.98], [-0.0, 0.0, 24.51], [0.0, 4.32, 24.51], [-6.48, 4.32, 26.04], [-2.16, 4.32, 26.04], [-6.43, 2.13, 27.55], [-6.52, 6.51, 27.55], [-0.02, 1.85, 28.99], [-8.58, 6.17, 29.15], [-0.77, 8.34, 30.5], [-8.0, 3.8, 30.59], [-2.15, 4.32, 31.37], [-2.18, 8.63, 7.42], [-6.49, 2.68, 9.3], [-6.48, 5.97, 9.29], [-4.33, 6.48, 10.76], [-4.32, 2.16, 10.75], [-8.62, 0.0, 12.3], [-4.34, 0.01, 12.3], [-2.16, 0.0, 13.82], [-6.48, 8.64, 13.82], [-2.16, 6.48, 15.35], [-6.48, 6.48, 15.35], [-4.32, 6.48, 16.87], [-4.32, 2.16, 16.87], [-4.32, 4.32, 18.4], [-4.32, 0.0, 18.4], [-2.16, 0.0, 19.93], [-6.48, 0.0, 19.93], [-6.48, 2.16, 21.46], [-6.48, 6.48, 21.46], [-4.32, 6.48, 22.98], [-4.32, 2.16, 22.98], [-4.32, 4.32, 24.51], [-4.32, 0.0, 24.51], [-2.16, 0.0, 26.04], [-6.48, 0.0, 26.04], [-2.07, 6.43, 27.57], [-2.24, 2.21, 27.57], [-4.29, 6.78, 28.98], [-4.37, 2.47, 29.15], [-4.95, 4.84, 30.59], [-3.55, 0.3, 30.5], [-6.48, 0.0, 31.39], [-4.75, 5.18, 42.98], [-3.88, 7.78, 42.98], [-5.61, 6.91, 41.11], [-3.02, 6.05, 41.09], [-3.89, 7.77, 39.07], [-4.75, 5.18, 39.07], [-3.02, 6.04, 37.08], [-5.61, 6.91, 37.07], [-4.74, 5.15, 35.04], [-3.9, 7.76, 35.05], [-5.63, 6.87, 33.11], [-3.1, 6.16, 32.9], [-1.29, 6.91, 42.98], [-0.43, 0.86, 42.98], [-2.15, 8.64, 41.11], [-8.21, 7.78, 41.09], [-0.43, 0.86, 39.07], [-1.29, 6.91, 39.07], [-8.21, 7.78, 37.08], [-2.16, 8.64, 37.05], [-1.3, 6.9, 35.05], [-0.41, 0.87, 35.04], [-2.16, 8.64, 33.11], [-8.29, 7.73, 32.98], [-3.02, 1.73, 42.98], [-2.16, 4.32, 42.98], [-3.88, 3.46, 41.11], [-1.29, 2.59, 41.09], [-2.16, 4.32, 39.07], [-3.02, 1.73, 39.07], [-1.29, 2.59, 37.08], [-3.89, 3.45, 37.07], [-3.02, 1.73, 35.06], [-2.16, 4.32, 35.03], [-3.9, 3.44, 33.13], [-1.23, 2.48, 32.92], [-8.21, 3.45, 42.98], [-7.34, 6.05, 42.98], [-0.43, 5.18, 41.11], [-6.48, 4.32, 41.09], [-7.34, 6.05, 39.07], [-8.21, 3.45, 39.07], [-6.48, 4.32, 37.08], [-0.43, 5.19, 37.07], [-8.21, 3.49, 35.04], [-7.31, 6.05, 35.04], [-0.41, 5.2, 33.12], [-6.48, 4.32, 32.82], [-6.48, 8.64, 42.98], [-5.61, 2.59, 42.98], [-7.34, 1.73, 41.11], [-4.75, 0.86, 41.09], [-5.61, 2.59, 39.07], [-6.48, 8.64, 39.07], [-4.75, 0.85, 37.08], [-7.35, 1.73, 37.07], [-6.48, 8.64, 35.05], [-5.64, 2.59, 35.04], [-7.33, 1.77, 33.1], [-4.67, 0.91, 32.98]], "relaxed_positions_A": [[-6.5, 4.31, 7.42], [-2.17, 7.0, 9.3], [-2.16, 1.64, 9.29], [-0.01, 2.16, 10.76], [-0.0, 6.48, 10.75], [-4.3, 4.32, 12.3], [-0.02, 4.33, 12.3], [-6.48, 4.32, 13.82], [-2.16, 4.32, 13.82], [-6.48, 2.16, 15.35], [-2.16, 2.16, 15.35], [0.0, 2.16, 16.87], [0.0, 6.48, 16.87], [0.0, 0.0, 18.4], [0.0, 4.32, 18.4], [-6.48, 4.32, 19.93], [-2.16, 4.32, 19.93], [-2.16, 6.48, 21.46], [-2.16, 2.16, 21.46], [0.0, 2.16, 22.98], [0.0, 6.48, 22.98], [0.0, 0.0, 24.51], [0.0, 4.32, 24.51], [-6.48, 4.32, 26.04], [-2.16, 4.32, 26.04], [-6.45, 2.13, 27.55], [-6.51, 6.51, 27.55], [0.01, 1.85, 29.03], [-8.59, 6.15, 29.1], [-0.79, 8.27, 30.52], [-8.0, 3.85, 30.58], [-2.16, 4.32, 31.42], [-2.18, 8.63, 7.42], [-6.49, 2.68, 9.3], [-6.48, 5.97, 9.29], [-4.33, 6.48, 10.76], [-4.32, 2.16, 10.75], [-8.62, 0.0, 12.3], [-4.34, 0.01, 12.3], [-2.16, 0.0, 13.82], [-6.48, 8.64, 13.82], [-2.16, 6.48, 15.35], [-6.48, 6.48, 15.35], [-4.32, 6.48, 16.87], [-4.32, 2.16, 16.87], [-4.32, 4.32, 18.4], [-4.32, 0.0, 18.4], [-2.16, 0.0, 19.93], [-6.48, 0.0, 19.93], [-6.48, 2.16, 21.46], [-6.48, 6.48, 21.46], [-4.32, 6.48, 22.98], [-4.32, 2.16, 22.98], [-4.32, 4.32, 24.51], [-4.32, 0.0, 24.51], [-2.16, 0.0, 26.04], [-6.48, 0.0, 26.04], [-2.12, 6.44, 27.58], [-2.19, 2.2, 27.58], [-4.32, 6.79, 29.03], [-4.36, 2.49, 29.11], [-4.95, 4.8, 30.59], [-3.53, 0.37, 30.52], [-6.48, -0.0, 31.42], [-4.75, 5.18, 43.01], [-3.88, 7.78, 43.01], [-5.61, 6.91, 41.14], [-3.02, 6.05, 41.12], [-3.89, 7.78, 39.1], [-4.75, 5.18, 39.1], [-3.02, 6.05, 37.11], [-5.61, 6.91, 37.1], [-4.76, 5.14, 35.08], [-3.9, 7.76, 35.07], [-5.6, 6.88, 33.14], [-3.08, 6.12, 33.01], [-1.29, 6.91, 43.01], [-0.43, 0.86, 43.01], [-2.15, 8.64, 41.14], [-8.21, 7.78, 41.12], [-0.43, 0.86, 39.1], [-1.29, 6.91, 39.1], [-8.21, 7.78, 37.12], [-2.16, 8.64, 37.09], [-1.29, 6.92, 35.09], [-0.42, 0.88, 35.07], [-2.16, 8.64, 33.1], [-8.28, 7.7, 32.99], [-3.02, 1.73, 43.01], [-2.16, 4.32, 43.01], [-3.88, 3.46, 41.14], [-1.3, 2.59, 41.12], [-2.16, 4.32, 39.1], [-3.02, 1.73, 39.1], [-1.29, 2.59, 37.11], [-3.89, 3.45, 37.1], [-3.03, 1.72, 35.09], [-2.16, 4.32, 35.07], [-3.91, 3.44, 33.18], [-1.24, 2.51, 33.01], [-8.21, 3.46, 43.01], [-7.34, 6.05, 43.01], [-0.43, 5.18, 41.14], [-6.48, 4.32, 41.12], [-7.34, 6.05, 39.1], [-8.21, 3.45, 39.1], [-6.48, 4.32, 37.15], [-0.43, 5.19, 37.1], [-8.19, 3.5, 35.08], [-7.31, 6.06, 35.07], [-0.4, 5.19, 33.18], [-6.48, 4.32, 32.8], [-6.48, 8.64, 43.01], [-5.61, 2.59, 43.01], [-7.34, 1.73, 41.14], [-4.75, 0.86, 41.12], [-5.61, 2.59, 39.1], [-6.48, 8.64, 39.1], [-4.75, 0.86, 37.12], [-7.35, 1.73, 37.1], [-6.48, 8.64, 35.06], [-5.65, 2.58, 35.07], [-7.35, 1.76, 33.14], [-4.68, 0.93, 32.99]], "largest_force_eV_per_A": 0.027}, "notes_on_the_results": {"warnings": ["CdSe's bare levels, and so the dipole, are those of its partly filled plane, and may be far from a real surface's. So may the line-up, where the crystals hardly bond.", "Alone, the slab of CdSe has rearranged, moving an atom of Cd by 1.8 Å. Its bare levels are that slab's, and the work is measured against it."]}, "run_times": ["structure search with the learned potential PET-MAD and D3 (124 atoms): 424 s on 16 vCPUs (AMD EPYC).", "r²SCAN+rVV10 potentials and edges of a bulk crystal in our DFT code (2 atoms): 6 s on 16 vCPUs (Intel Xeon).", "HSE06 band edges of a bulk crystal in our DFT code (2 atoms): 11 s on 16 vCPUs (Intel Xeon).", "r²SCAN+rVV10 relaxation of a slab in our DFT code, 7 runs (60 to 124 atoms): 36 to 877 s each on 16 vCPUs (AMD EPYC, Intel Xeon).", "r²SCAN+rVV10 single point of a slab in our DFT code, 7 runs (60 to 124 atoms): 26 to 927 s each on 16 vCPUs (AMD EPYC, Intel Xeon)."]}